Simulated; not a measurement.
{"formula": "FrCuInF6", "space_group": "Imma", "property": "effective masses", "method": {"name": "r²SCAN without spin–orbit coupling or phonons, as the bare bands' conductivity masses, averaged over each edge's carriers at 300 K", "program": "The DFT code and BoltzTraP2 26.3.1"}, "notes": ["A carrier's mass is the harmonic mean over directions.", "The distance to the next band is the least at one k-point, among the states within 0.1 eV of the edge.", "The moments are held in their order, which a real crystal may have lost at 300 K. Another order, even of nearly the same energy, can halve or double a heavy mass.", "Coordinates of k are in the reciprocal axes of the conventional cell.", "The remaining notes are on the crystal's structure and ground state.", "Nearly all the compounds of Fr from which the hull is built are copies of like elements' compounds, so a missing competing phase is likelier than usual.", "r²SCAN can choose the wrong magnetic order, or give one to a crystal that really has none."], "caution": "Some of these results are doubtful; see the notes after them.", "values": {"electron_mass_mₑ": 8.7, "electron_masses_by_direction_mₑ": {"along a": 3.7, "along c": 25, "along b": 26}, "electron_density_of_states_mass_mₑ": 8.3, "effective_density_of_conduction_states_at_300_K_per_cm3": 6e+20, "conduction_bottom_at": "zone-boundary point k = (0.5, 0, 0.5)", "distance_to_the_next_conduction_band_of_its_spin_eV": 1.99, "hole_mass_mₑ": 17, "hole_masses_by_direction_mₑ": {"along c": 12, "along b": 15, "along a": 44}, "hole_density_of_states_mass_mₑ": 10, "effective_density_of_valence_states_at_300_K_per_cm3": 7.9e+20, "valence_top_at": "Γ", "distance_to_the_next_valence_band_of_its_spin_eV": 0.65}, "structure": {"cell": {"a": 7.237, "b": 7.848, "c": 10.929}, "sites": [["Fr", "4e", 0, 0.25, 0.6004], ["Cu", "4c", 0.25, 0.25, 0.25], ["In", "4a", 0, 0, 0], ["F", "4e", 0, 0.25, 0.2962], ["F", "4e", 0, 0.25, 0.9252], ["F", "16j", 0.2092, 0.0606, 0.1198]], "relaxed_in": "r²SCAN", "starting_structure": "a guess, made by putting other elements into another crystal's structure, with its cell estimated from like compounds, by learned potentials and a fit to DFT's volumes"}, "ground_state": {"method": "r²SCAN", "program": "dft", "energy_above_hull_meV_per_atom": 0, "magnetic_order": "antiferromagnetic"}, "notes_on_the_results": {"notes": ["The gap of these bands, 1.14 eV, is well under HSE06's, 4.45, but HSE06 can overstate the gaps of such compounds, so either may be the nearer.", "The remaining notes are on the crystal's structure and ground state.", "Without a U, the gap in r²SCAN of a compound with moments on an open d shell can be several times too narrow."], "on_the_method": {"known_error": "We have no test on magnets or on bands as narrow as its electrons' and holes', whose masses depend strongly on the functional, and whose real carriers often hop as small polarons."}}, "run_times": {"this_property": ["r²SCAN single point with band energies, 4 runs (18 atoms, 5×5×5 k-mesh, spin-polarised): from 49 s to 2.5 min (both of those: bands at 320 k-points) on 16 vCPUs, summing to 6.7 min.", "BoltzTraP2, band interpolation and Boltzmann transport (18 atoms, 4 bands, 301 irreducible k-points): 3 s on 4 vCPUs (AMD EPYC).", "Together these used 1.8 vCPU-hours."]}}